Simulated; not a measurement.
{"subject": "Segregation of Si to the Σ5 (001) twist boundary of Ir (fcc)", "series": ["Guests at the Σ5 (001) twist boundary of Ir (fcc), in which the guest changes", "Si at the grain boundaries of Ir (fcc), in which the boundary changes", "Si at the Σ5 (001) twist boundary of fcc metals, in which the host changes"], "method": "Plane-wave PAW r²SCAN, at a cutoff of 570 eV, with no spin–orbit coupling, zero-point energy or entropy. The periodic cell has 140 sites and one guest for every 0.74 nm² of the boundary, 8.6 Å from its images. Its size is fixed, and its second boundary, whose atoms are held, is 13.7 Å away. The learned potential PET-MAD proposed forms at the boundary from 88 starts. r²SCAN relaxed 11 of those forms, mostly the likeliest to be lowest. The perfect crystal, in a cell of 108 sites, was searched likewise. The starts had the guest both on sites and in holes, and an atom that it replaces goes to the perfect crystal. The boundary has more symmetry than the whole cell, so some of the forms that were relaxed may be near copies. Only the lowest of any that match is listed. A guest beside a vacancy wasn't tried, and a large one may lie lower there. Relaxations ran to 0.015 eV/Å, looser than the program's default, on 5 k-points with a Gaussian smearing of 0.25 eV. Each energy is a single point on 28 k-points, at a smearing of 0.15 eV, with a search for lower electronic states, extrapolated to no smearing. In those the program solves a few k-points and interpolates to the rest, which isn't its default, and the search's trials take a coarser mesh. The other cells' meshes are about as dense. The other methods are such single points on r²SCAN's lowest structures, scaled to their own volume of Ir: PBEsol (330 eV, lengths × 0.9959) and RPBE (330 eV, lengths × 1.011). Neighbours are an element's atoms up to 1.25 times as far as its nearest. A segregation energy is a form's energy less that of the guest's lowest form in the perfect crystal, so a negative one means that the boundary binds it. Whether the guest would dissolve or precipitate isn't tested.", "known_errors": "In our tests on 14 cases in metals, twice the area moved the lowest segregation energy by 0.04 eV on average (6% of the mean size, and at most 0.20 eV), and the change in the work of separation by 0.05 eV on average (5% of the mean size, and at most 0.39 eV). Harder searches on other potentials found a form over 0.05 eV lower, in the bulk or at the boundary, in none of 40 random cases, and on the faces in 1 of 40.", "lab_check": "This sort missed its lab check, of segregation energies in metals. Differences between guests' enthalpies in one metal were off by 0.43 eV, or 139% of their measured size. The median of three of our higher-energy boundaries stood for a polycrystal. Ours is the lowest site's energy at 0 K, while a measurement is made hot, and averages over many sites.", "clean_boundary": {"method": "r²SCAN", "crystal": "fcc", "sigma": 5, "disorientation_deg": 36.87, "energy_J_m2": 1.34, "excess_volume_A": 0.26, "work_of_separation_J_m2": 4.97, "roomiest_hole_radius_A": 2.02, "roomiest_hole_radius_in_the_bulk_A": 1.92, "repeat_in_coincidence_cells": 1, "found_by": "A search of 1,067 trials on interatomic potentials, ranked by the learned PET-MAD, varied the grains' slide, the boundary's number of atoms and its repeat, at the crystal's composition. r²SCAN relaxed the lowest candidates, and this is the lowest of those that ended soundly, or the simplest that ties with it."}, "in_the_perfect_crystal": [{"form": "in place of Ir", "r²SCAN": {"site_without_the_guest": {"neighbours": "12 Ir at a mean 2.72 Å", "Voronoi_volume_A3": 14.2}, "guest_to_neighbours_A": {"Ir": [2.7, 2.7, 2.7, 2.7, 2.7, 2.7, 2.7, 2.7, 2.7, 2.7, 2.7, 2.7]}, "guest_Voronoi_volume_A3": 13.9, "largest_move_of_the_host_A": 0.02, "guest_Bader_charge_e": 1.0}}], "at_the_boundary": [{"form": "in place of Ir, 1.2 Å from the plane", "r²SCAN": {"site_without_the_guest": {"neighbours": "10 Ir at a mean 2.68 Å", "Voronoi_volume_A3": 15.0}, "guest_to_neighbours_A": {"Ir": [2.37, 2.56, 2.57, 2.6, 2.61, 2.64, 2.69, 2.74, 2.8, 2.82]}, "guest_Voronoi_volume_A3": 14.3, "largest_move_of_the_host_A": 0.22, "guest_Bader_charge_e": 1.2, "segregation_energy_eV": -0.76}}, {"form": "in place of Ir, 3.0 Å from the plane (the tightest site)", "r²SCAN": {"site_without_the_guest": {"neighbours": "12 Ir at a mean 2.70 Å", "Voronoi_volume_A3": 13.9}, "guest_to_neighbours_A": {"Ir": [2.61, 2.61, 2.61, 2.61, 2.69, 2.7, 2.7, 2.7, 2.73, 2.73, 2.73, 2.73]}, "guest_Voronoi_volume_A3": 13.6, "largest_move_of_the_host_A": 0.04, "guest_Bader_charge_e": 1.03, "segregation_energy_eV": -0.1}}, {"form": "in place of Ir, 0.9 Å from the plane (the roomiest site)", "r²SCAN": {"site_without_the_guest": {"neighbours": "12 Ir at a mean 2.80 Å", "Voronoi_volume_A3": 15.9}, "guest_to_neighbours_A": {"Ir": [2.62, 2.63, 2.63, 2.63, 2.74, 2.75, 2.75, 2.76, 3.04, 3.05, 3.05, 3.05]}, "guest_Voronoi_volume_A3": 15.7, "largest_move_of_the_host_A": 0.05, "guest_Bader_charge_e": 0.86, "segregation_energy_eV": 0.1}}], "lowest_form": {"segregation_energy_eV": {"r²SCAN": -0.76, "PBEsol": -0.77, "RPBE": -0.73}, "agreement": "The methods agree on the sign. In r²SCAN, PBEsol and RPBE the boundary binds the guest. They span 0.04 eV, or 5% of the largest."}, "cohesion": {"method": "The cell is parted at the weakest cut that was found for the clean boundary (others may be as weak) by 13 Å of vacuum, with a dipole correction, and relaxed. The change in the work of separation is the guest's energy on the faces less that in its lowest form at the boundary (Rice and Wang's measure), so a positive one strengthens it and a negative one embrittles it. This is ideal brittle parting, with no plasticity, and it matters only as far as the guest gathers there. r²SCAN relaxed 3 of the potential's forms on the faces.", "lab_check": "This sort passed its lab check, of the sign of a guest's effect on cohesion in metals. Most of those measurements are loose, and the size of the change is unchecked.", "with_the_guest_in_its_lowest_form_on_or_just_under_either_face": {"form": "added, 1.4 Å beyond the outermost plane of a face", "r²SCAN": {"guest_to_neighbours_A": {"Ir": [2.37, 2.38, 2.38, 2.38]}, "largest_move_of_the_host_A": 0.08, "guest_Bader_charge_e": 1.05, "change_in_work_function_eV": -0.22, "segregation_energy_eV": -2.02}, "change_in_work_of_separation_eV_per_guest": {"r²SCAN": -1.26, "PBEsol": -1.13, "RPBE": -1.07}, "at_this_coverage": {"r²SCAN": {"J_m2": -0.27, "percent_of_the_clean_work": -5.5}}, "agreement": "The methods agree on the sign. In r²SCAN, PBEsol and RPBE it lowers the work of separation of the boundary. They span 0.19 eV, or 15% of the largest."}, "with_the_guest_left_where_that_cut_finds_it": {"form": "1.4 Å beyond the outermost plane of a face, with one Ir site left empty on the other face", "r²SCAN": {"site_without_the_guest": {"neighbours": "8 Ir at a mean 2.68 Å"}, "guest_to_neighbours_A": {"Ir": [2.38, 2.38, 2.38, 2.38]}, "largest_move_of_the_host_A": 0.08, "guest_Bader_charge_e": 1.05, "change_in_work_function_eV": -0.23, "segregation_energy_eV": -1.34}, "change_in_work_of_separation_eV_per_guest": {"r²SCAN": -0.58, "PBEsol": -0.27, "RPBE": -0.45}, "at_this_coverage": {"r²SCAN": {"J_m2": -0.13, "percent_of_the_clean_work": -2.5}}, "agreement": "The methods agree on the sign. In r²SCAN, PBEsol and RPBE it lowers the work of this parting, which isn't the easiest. They span 0.31 eV, or 53% of the largest."}}, "structure": {"about": "The lowest form at the boundary, relaxed in r²SCAN, in Å, from the guest outwards. The boundary is normal to z.", "cell": [[6.079, 6.079, 0.0], [-6.079, 6.079, 0.0], [-1.223, -2.433, 27.438]], "atoms": "Si 0.00 0.00 0.00; Ir 0.78 0.55 -2.18; Ir -1.70 -0.57 1.82; Ir -0.46 1.83 1.74; Ir 0.72 -1.79 1.75; Ir -2.31 1.22 -0.06; Ir -1.12 -2.39 -0.06; Ir 1.93 0.64 1.77; Ir -1.69 -0.62 -2.06; Ir 2.56 -1.13 -0.10; Ir 1.32 2.47 -0.30; Ir 1.95 -1.89 -2.40; Ir -3.51 -1.17 -0.06; Ir 0.13 0.02 3.72; Ir -0.46 3.00 -2.37; Ir 1.31 -3.61 -0.33; Ir -1.12 3.69 -0.05; Ir -0.46 -3.07 -2.38; Ir 3.77 1.22 -0.04; Ir -2.93 1.81 -2.40; Ir 3.16 1.83 -2.38; Ir 0.12 -1.22 -4.19; Ir -1.07 1.17 -4.17; Ir -2.31 1.25 3.71; Ir -4.14 0.65 1.78; Ir -1.10 -2.41 3.71; Ir -2.94 -3.01 1.78; Ir -0.48 -4.22 1.78; Ir 1.33 2.45 3.71; Ir 2.53 -1.19 3.71; Ir 0.72 4.26 1.78; Ir 3.14 -3.01 1.75; Ir 4.36 -0.59 1.82; Ir 4.39 -0.62 -2.10; Ir 2.57 -0.02 -4.20; Ir 1.34 2.39 -4.22; Ir 1.94 4.21 -2.38; Ir -3.55 -1.20 3.72; Ir -1.11 3.67 3.72; Ir 1.33 -3.63 3.71; Ir -2.30 -2.44 -4.20; Ir 3.77 1.25 3.71; Ir -3.50 -0.03 -4.21; Ir 1.35 -3.67 -4.26; Ir -5.32 0.61 -2.38; Ir -1.71 -0.59 5.64; Ir -0.50 1.83 5.63; Ir 0.72 -1.81 5.63; Ir -5.99 0.01 -0.04; Ir 1.94 0.63 5.64; Ir -2.29 3.63 -4.22; Ir 0.74 0.58 -6.13; Ir -1.69 -0.63 -6.14; Ir 0.11 4.84 -4.20; Ir 4.99 1.19 -4.21; Ir 1.95 -1.83 -6.14; Ir -0.48 3.02 -6.14; Ir -0.49 -3.06 -6.14; Ir -4.14 0.64 5.63; Ir -2.89 1.80 -6.14; Ir -2.92 -3.01 5.63; Ir -0.51 -4.25 5.64; Ir 0.73 4.27 5.64; Ir 0.13 -6.06 3.72; Ir 3.15 -3.02 5.63; Ir 3.18 1.81 -6.14; Ir 4.37 -0.61 5.64; Ir 0.12 0.01 7.57; Ir 4.38 -0.62 -6.14; Ir 1.95 4.24 -6.14; Ir -2.32 1.22 7.56; Ir -1.09 -2.42 7.56; Ir 1.32 2.45 7.55; Ir 2.55 -1.19 7.56; Ir 0.13 -1.24 -8.06; Ir -5.34 0.57 -6.15; Ir -1.07 1.20 -8.07; Ir -3.53 -1.19 7.56; Ir 2.56 0.00 -8.07; Ir -1.08 3.66 7.56; Ir 1.32 -3.63 7.56; Ir 1.35 2.42 -8.07; Ir 3.76 1.22 7.56; Ir -2.32 -2.44 -8.07; Ir -3.52 -0.01 -8.06; Ir 1.35 -3.66 -8.06; Ir -2.32 3.64 -8.07; Ir 0.12 4.83 -8.06; Ir 5.01 1.20 -8.07; Ir -1.69 -0.60 9.50; Ir -0.49 1.82 9.50; Ir 0.73 -1.81 9.50; Ir 0.12 -6.07 7.57; Ir 1.93 0.61 9.50; Ir 0.74 0.59 -9.99; Ir -1.70 -0.62 -9.99; Ir 1.95 -1.82 -9.99; Ir -2.92 -3.03 9.46; Ir -4.15 0.62 9.50; Ir -0.49 -4.26 9.50; Ir 3.16 -3.03 9.46; Ir -0.49 3.03 -9.99; Ir -0.49 -3.05 -9.99; Ir 4.39 -0.60 9.51; Ir -2.90 1.82 -9.99; Ir 3.18 1.82 -9.99; Ir 4.38 -0.61 -9.99; Ir 1.95 4.26 -9.99; Ir -5.35 -1.81 9.50; Ir -2.32 1.23 11.34; Ir 0.12 0.00 11.64; Ir -1.11 -2.44 11.34; Ir 1.35 2.45 11.34; Ir 2.56 -1.23 11.34; Ir -3.52 -1.23 11.34; Ir -1.11 3.64 11.34; Ir 1.35 -3.63 11.34; Ir 0.12 -1.22 -11.93; Ir 0.74 6.67 -9.99; Ir -1.09 1.20 -11.93; Ir 2.57 0.00 -11.93; Ir 1.34 2.43 -11.89; Ir -3.51 0.00 -11.93; Ir 1.34 -3.65 -11.89; Ir -2.32 -4.85 11.34; Ir -2.30 3.66 -11.93; Ir 0.11 4.86 -11.93; Ir 4.99 1.20 -11.93; Ir 3.78 3.66 -11.93; Ir 0.12 -6.08 11.64; Ir -1.69 0.60 13.67; Ir -0.48 -1.81 13.67; Ir 0.71 1.81 13.67; Ir 1.93 -0.59 13.67; Ir -2.92 -3.04 13.37; Ir 3.16 -3.04 13.37; Ir -4.15 -0.59 13.67; Ir -0.48 4.27 13.67; Ir 0.71 -4.27 13.67; Ir -1.69 -5.48 13.67"}, "run_times": ["relaxations with the learned potential PET-MAD, which propose the guest's sites, 3 runs (108 to 140 atoms): 82 to 213 s each on 16 vCPUs (AMD EPYC, Intel Xeon).", "r²SCAN relaxation, 3 runs (108 to 109 atoms): 135 to 158 s each on 8 vCPUs (AMD EPYC).", "r²SCAN single point, with a search for lower electronic states, in the DFT code, 10 runs (108 to 140 atoms): 302 to 1,172 s each on 16 vCPUs (AMD EPYC).", "PBEsol stresses of the perfect crystal, for its lattice, in the DFT code (1 atoms): 5 s on 16 vCPUs (AMD EPYC).", "PBEsol single point, with a search for lower electronic states, in the DFT code, 2 runs (108 atoms): 121 to 139 s each on 8 vCPUs (AMD EPYC).", "RPBE stresses of the perfect crystal, for its lattice, in the DFT code (1 atoms): 5 s on 16 vCPUs (AMD EPYC).", "RPBE single point, with a search for lower electronic states, in the DFT code, 2 runs (108 atoms): 145 to 169 s each on 8 vCPUs (AMD EPYC).", "r²SCAN relaxation, 6 runs (140 to 141 atoms): 12 to 16 s each on one H200.", "r²SCAN relaxation, 12 runs (140 to 141 atoms): 175 to 630 s each on 16 vCPUs (AMD EPYC, Intel Xeon).", "r²SCAN single point, with a search for lower electronic states, in the DFT code, 4 runs (140 to 141 atoms): 56 to 82 s each on one H200.", "PBEsol single point, with a search for lower electronic states, in the DFT code, 5 runs (140 to 141 atoms): 20 to 29 s each on one H200.", "RPBE single point, with a search for lower electronic states, in the DFT code, 5 runs (140 to 141 atoms): 23 to 33 s each on one H200."]}